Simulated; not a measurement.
{"formula": "TaNb15", "space_group": "Cmmm", "property": "Bader charges", "method": {"name": "r²SCAN, with Bader's analysis of the density", "program": "our DFT code", "known_error": "In our tests on over 100 crystals, our DFT code's and VASP's mean charges of an element differed by 0.01 e in the median, and by about 0.3 e at most, in perchlorates, where our DFT code's match a calculation with all the electrons."}, "notes": ["Sites are numbered by element in the order of the structure's list, and are given only where an element's atoms differ by 0.05 e or more.", "A Bader charge is not an oxidation state: in a salt it's usually smaller, and in an alloy it also counts how the atoms share the space.", "Our own script averages the atoms' charges, and gives any maximum of the density on a bond between two like atoms of a non-metal or metalloid to those atoms.", "Electrons between the atoms, as in an electride, count as an atom's unless the density has a maximum there.", "The values leave out spin–orbit coupling."], "structure": {"cell": {"a": 6.61, "b": 9.327, "c": 9.354}, "sites": [["Ta", "2a", 0, 0, 0], ["Nb", "2b", 0.5, 0, 0], ["Nb", "2c", 0.5, 0, 0.5], ["Nb", "2d", 0, 0, 0.5], ["Nb", "4e", 0.25, 0.25, 0], ["Nb", "4f", 0.25, 0.25, 0.5], ["Nb", "8n", 0, 0.2483, 0.2481], ["Nb", "8o", 0.2514, 0, 0.2512]], "relaxed_in": "r²SCAN", "starting_structure": "a guess, made by putting other elements into another crystal's structure, and relaxing or resizing it with learned potentials"}, "values": {"mean_charges_e": {"Ta": -0.2, "Nb": 0.01}, "charges_of_unlike_sites_e": {"Nb1": 0.05, "Nb2": -0.03, "Nb3": -0.01, "Nb4": 0.02, "Nb5": 0.01, "Nb6": 0.02, "Nb7": 0.01}, "mean_basin_volumes_Å3": {"Ta": 19.4, "Nb": 17.9}}, "ground_state": {"method": "r²SCAN", "program": "our DFT code", "energy_above_hull_meV_per_atom": 1, "magnetic_order": "none"}, "run_times": {"this_property": ["Our DFT code, r²SCAN single point with Bader charges (16 atoms, 768 k-points): 34 s on 16 vCPUs (AMD EPYC)."]}}